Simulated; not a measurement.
{"material": "F-43m TiPtGe(110) on I4/mmm La₂O₂Te(103)", "family": "junctions of semiconductors and insulators", "design": {"substrate": "La2O2Te", "film": "TiPtGe", "fit": 1}, "method": "One abrupt interface between two stoichiometric slabs in vacuum, at 0 K, with the film strained to the substrate. Indices are on the axes of each space group's standard setting. Each crystal was relaxed beforehand in r²SCAN+rVV10 in VASP. The learned potential PET-MAD ranked its faces and endings, and with D3 chose the arrangement, and but for magnetic metals and some other magnets set the film's thinning and inner displacements and each slab's far face, which DFT holds as they are. r²SCAN+rVV10 in our DFT code (PAW, 480 eV, dipole correction) relaxed up to 6 Å on each side of the interface, and the same atoms of each slab alone, for up to three pairs of endings. The values are those of the pair with the highest work of separation less the cost of its two cuts, which is the potential's less what the bare slabs gain in DFT. Band edges are those of the unstrained bulk crystals in HSE06, plus any spin–orbit shift from r²SCAN in VASP, lined up by the atoms' potentials in each slab's middle, and followed to the interface along any field there.", "check_against_measurements": {"summary": "The valence offsets were compared with published measurements on 103 pairs, whatever face was measured, and the conduction offsets on 40, many of them derived from measured gaps. They were 0.91 and 0.93 eV off (root mean square). Half of the valence offsets were within 0.38 eV, but 19 missed by over 1 eV, and the worst by 3.9 eV. Sorted afterwards, those with a face that is said to be made neutral by a partly filled plane, or with a warning of a field, did no better than predicting no change, and those with a gap of over 6 eV were about 1.2 eV off. The work and the dipole are unchecked. About a fifth of the library was added after this comparison: most of its magnets, ordered alloys and semimetals, every crystal of over 24 atoms, and those with Pr, Nd or a noble gas.", "properties": {"valence offset": {"bar": "missed, with a mean error in a change of 0.92 eV, against a bar of 0.35 and 1.76 for predicting no change", "least_change_taken_as_resolved": "0.95 eV"}, "conduction offset": {"bar": "missed, with a mean error in a change of 0.70 eV, against a bar of 0.35 and 1.42 for predicting no change", "least_change_taken_as_resolved": "0.95 eV"}}}, "known_limit": "Our DFT code often warns that a k-mesh, which is shifted off Γ, lacks the crystal's symmetry. For 107 bulk crystals with that warning, the HSE06 gaps were within 0.1 eV of VASP's. Its effect on the slabs is untested.", "warnings": ["Nothing tests how far the two crystals would react in time, or whether this interface could be grown. Other faces, endings or oxygen contents can give very different values."], "caution": "Some of these results are doubtful; see the notes after them.", "substrate": {"formula": "La2O2Te", "space_group": "I4/mmm", "lattice_lengths_A": [4.113, 4.113, 13.07], "face": "(103)", "cells_in_the_ending": 1, "outer_planes_before_relaxing": "O, La₂Te at 0.7 Å, O at 1.5 Å, O at 3.0 Å", "on_the_relaxed_bare_face": "each element's outermost atom lies at a depth of 0.0 Å for O, 0.7 Å for Te and 0.7 Å for La", "hse06_gap_eV": 2.62, "r2scan_rvv10_gap_without_spin_orbit_coupling_eV": 2.46, "spin_orbit_coupling_included": true, "bare_ionisation_energy_eV": 4.29, "bare_electron_affinity_eV": 1.68}, "film": {"formula": "TiPtGe", "space_group": "F-43m", "lattice_lengths_A": [5.937, 5.937, 5.937], "face": "(110)", "cells_in_the_ending": 1, "outer_planes_before_relaxing": "TiPtGe, TiPtGe at 2.1 Å", "on_the_relaxed_bare_face": "each element's outermost atom lies at a depth of 0.0 Å for Ge, 0.1 Å for Ti and 0.2 Å for Pt", "note": "The lattice lengths are the unstrained crystal's, and the bare levels the strained film's.", "hse06_gap_eV": 1.5, "r2scan_rvv10_gap_without_spin_orbit_coupling_eV": 1.1, "spin_orbit_coupling_included": true, "bare_ionisation_energy_eV": 4.73, "bare_electron_affinity_eV": 3.23}, "fit": "3 cells of TiPtGe(110) on 2 of La₂O₂Te(103), with [1-10] along [010], in 73.9 Å² and 169 atoms; the film is strained by +0.9% and −2.0% in the plane and +0.3% along its normal", "values": {"valence_offset_eV": 1.24, "conduction_offset_eV": 0.13, "work_of_separation_J_per_m2": 1.47, "shortest_distance_across_A": 1.93, "interface_dipole_eV": 1.68, "alignment": "between types I and II, as the two conduction edges are nearly level"}, "standard_errors": {}, "definitions": {"valence_offset_eV": "The film's valence edge less the substrate's.", "conduction_offset_eV": "The film's conduction edge less the substrate's.", "work_of_separation_J_per_m2": "The energy to part the interface into two relaxed slabs, with the film still strained.", "shortest_distance_across_A": "The shortest distance between an atom of the substrate and one of the film.", "interface_dipole_eV": "How far joining raises the film's levels against the substrate's, from where a common vacuum level puts them."}, "search": ["the learned potential PET-MAD, with D3's dispersion, relaxed 32 placings, and has a work of separation of 1.61 J/m² for this one", "La₂O₂Te ends, before relaxing and in one cell of its face, in O, La₂Te at 0.7 Å, O at 1.5 Å, O at 3.0 Å", "TiPtGe ends, before relaxing and in one cell of its face, in TiPtGe, TiPtGe at 2.1 Å"], "other_endings": [], "bonding": "shortest distance across 1.93 Å (Ti–O, the film's atom first); contacts within 1.17 times their covalent radii and 0.7 Å of both atoms' shortest: Ti–O 1.4 per nm² at 1.93 Å, Pt–Te 1.4 per nm² at 2.81 Å, Ge–Te 1.4 per nm² at 2.89 Å, Ti–Te 4.1 per nm² at 2.99–3.47 Å, Pt–La 2.7 per nm² at 3.00–3.14 Å, Ge–La 2.7 per nm² at 3.03–3.31 Å, Ti–La 1.4 per nm² at 3.73 Å", "structure": {"cell_A": [[4.113, 0.0, 0.0], [0.0, 17.974, 0.0], [0.0, 0.0, 56.0]], "symbols": "O La Te La O O La Te La O O La Te La O O La Te La O O La Te La O O La Te La O O La Te La O O La Te La O O La Te La O O La Te La O O La Te La O O La Te La O O La Te La O O La Te La O Ti Pt Ge Ti Pt Ge Ti Pt Ge Ti Pt Ge Ti Pt Ge Ti Pt Ge Ti Pt Ge Ti Pt Ge Ti Pt Ge Ti Pt Ge Ti Pt Ge Ti Pt Ge Ti Pt Ge Ti Pt Ge Ti Pt Ge Ti Pt Ge Ti Pt Ge Ti Pt Ge Ti Pt Ge Ti Pt Ge Ti Pt Ge Ti Pt Ge Ti Pt Ge Ti Pt Ge Ti Pt Ge Ti Pt Ge Ti Pt Ge Ti Pt Ge Ti Pt Ge Ti Pt Ge Ti Pt Ge Ti Pt Ge Ti Pt Ge", "substrate_atoms": 70, "positions_from_the_learned_potential_A": [[2.06, 4.05, 6.7], [2.05, 1.77, 7.37], [2.05, 7.93, 7.36], [4.11, 4.91, 7.4], [4.11, 2.67, 8.11], [2.06, 1.33, 9.63], [4.11, 8.0, 10.23], [2.06, 5.1, 10.31], [4.11, 2.17, 10.46], [2.06, 8.9, 11.09], [0.0, 7.51, 12.57], [4.11, 5.23, 13.24], [2.06, 2.31, 13.32], [2.06, 8.38, 13.39], [2.06, 6.09, 14.06], [0.0, 4.68, 15.56], [4.11, 2.4, 16.23], [0.0, 8.47, 16.31], [2.06, 5.55, 16.38], [2.06, 3.27, 17.05], [0.0, 1.86, 18.55], [2.06, 8.57, 19.22], [0.0, 5.65, 19.3], [2.06, 2.73, 19.37], [2.06, 0.45, 20.05], [2.06, 8.14, 21.57], [2.06, 5.82, 22.11], [4.11, 2.78, 22.17], [0.0, 8.96, 22.36], [0.0, 6.72, 22.93], [2.06, 5.3, 24.35], [2.06, 3.0, 24.98], [0.01, 0.31, 25.65], [4.11, 5.99, 25.25], [0.0, 3.77, 25.4], [0.0, 13.03, 6.7], [4.11, 10.76, 7.37], [4.11, 16.92, 7.36], [2.05, 13.89, 7.4], [2.06, 11.66, 8.11], [0.0, 10.32, 9.63], [2.05, 16.99, 10.23], [0.0, 14.09, 10.31], [2.06, 11.16, 10.46], [4.11, 17.89, 11.09], [2.06, 16.49, 12.57], [2.06, 14.21, 13.24], [0.0, 11.29, 13.32], [0.0, 17.36, 13.39], [0.0, 15.08, 14.06], [2.06, 13.67, 15.56], [2.06, 11.39, 16.23], [2.06, 17.46, 16.31], [0.0, 14.54, 16.38], [0.0, 12.26, 17.05], [2.06, 10.85, 18.55], [4.11, 17.55, 19.22], [2.06, 14.63, 19.3], [0.0, 11.72, 19.37], [0.0, 9.43, 20.05], [0.0, 17.05, 21.57], [0.0, 14.8, 22.26], [2.05, 11.81, 22.56], [2.06, 17.97, 22.31], [2.06, 15.71, 23.04], [0.0, 14.4, 24.66], [4.11, 12.14, 25.39], [2.05, 8.67, 25.91], [2.06, 15.4, 25.39], [2.05, 13.1, 26.17], [2.04, 6.95, 49.21], [4.1, 11.42, 49.12], [2.04, 9.91, 49.3], [4.1, 9.93, 47.16], [2.04, 8.42, 47.12], [4.1, 6.94, 47.12], [2.04, 6.95, 45.03], [4.1, 11.44, 45.05], [2.04, 9.92, 45.03], [4.1, 9.95, 42.94], [2.05, 8.44, 42.94], [4.1, 6.92, 42.94], [2.04, 6.95, 40.84], [4.1, 11.43, 40.84], [2.04, 9.92, 40.84], [4.1, 9.95, 38.73], [2.05, 8.44, 38.73], [4.1, 6.92, 38.73], [2.04, 6.95, 36.62], [4.1, 11.43, 36.62], [2.04, 9.92, 36.63], [4.1, 9.95, 34.52], [2.05, 8.44, 34.52], [4.1, 6.92, 34.52], [2.05, 6.96, 32.41], [4.1, 11.41, 32.44], [2.05, 9.91, 32.41], [4.1, 9.96, 30.33], [2.04, 8.46, 30.27], [4.1, 6.95, 30.34], [2.04, 6.91, 28.22], [4.11, 11.54, 28.33], [2.05, 10.12, 28.3], [2.04, 12.94, 49.21], [4.1, 17.41, 49.12], [2.04, 15.9, 49.3], [4.1, 15.92, 47.16], [2.04, 14.42, 47.12], [4.1, 12.94, 47.12], [2.04, 12.94, 45.03], [4.1, 17.43, 45.05], [2.04, 15.91, 45.03], [4.1, 15.94, 42.94], [2.05, 14.43, 42.94], [4.1, 12.91, 42.94], [2.04, 12.94, 40.84], [4.1, 17.42, 40.84], [2.04, 15.91, 40.84], [4.1, 15.94, 38.73], [2.05, 14.43, 38.73], [4.1, 12.91, 38.73], [2.04, 12.94, 36.62], [4.1, 17.42, 36.62], [2.04, 15.91, 36.63], [4.1, 15.94, 34.52], [2.05, 14.43, 34.52], [4.1, 12.91, 34.52], [2.05, 12.93, 32.45], [4.1, 17.44, 32.43], [2.04, 15.93, 32.46], [4.1, 15.95, 30.35], [2.04, 14.43, 30.43], [4.1, 12.96, 30.39], [2.05, 13.04, 28.1], [4.09, 17.37, 28.25], [2.04, 15.83, 28.38], [2.04, 0.96, 49.21], [4.1, 5.43, 49.12], [2.04, 3.92, 49.3], [4.1, 3.94, 47.16], [2.04, 2.43, 47.12], [4.1, 0.95, 47.12], [2.04, 0.96, 45.03], [4.1, 5.45, 45.05], [2.04, 3.93, 45.03], [4.1, 3.95, 42.94], [2.05, 2.44, 42.94], [4.1, 0.93, 42.94], [2.04, 0.96, 40.84], [4.1, 5.44, 40.84], [2.04, 3.93, 40.84], [4.1, 3.95, 38.73], [2.05, 2.44, 38.73], [4.1, 0.93, 38.73], [2.04, 0.96, 36.62], [4.1, 5.44, 36.62], [2.04, 3.93, 36.63], [4.1, 3.95, 34.52], [2.05, 2.44, 34.52], [4.1, 0.93, 34.52], [2.04, 0.97, 32.41], [4.1, 5.44, 32.4], [2.04, 3.91, 32.39], [4.1, 3.92, 30.28], [2.04, 2.39, 30.28], [4.1, 0.9, 30.29], [2.04, 0.97, 28.12], [4.1, 5.48, 28.32], [2.04, 3.86, 28.15]], "relaxed_positions_A": [[2.06, 4.05, 6.7], [2.05, 1.77, 7.37], [2.05, 7.93, 7.36], [4.11, 4.91, 7.4], [4.11, 2.67, 8.11], [2.06, 1.33, 9.63], [4.11, 8.0, 10.23], [2.06, 5.1, 10.31], [4.11, 2.17, 10.46], [2.06, 8.9, 11.09], [0.0, 7.51, 12.57], [4.11, 5.23, 13.24], [2.06, 2.31, 13.32], [2.06, 8.38, 13.39], [2.06, 6.09, 14.06], [0.0, 4.68, 15.56], [4.11, 2.4, 16.23], [0.0, 8.47, 16.31], [2.06, 5.55, 16.38], [2.06, 3.27, 17.05], [0.0, 1.86, 18.55], [2.06, 8.57, 19.22], [0.0, 5.65, 19.3], [2.06, 2.73, 19.37], [2.06, 0.45, 20.05], [2.06, 8.12, 21.55], [2.06, 5.78, 22.13], [4.11, 2.77, 22.15], [-0.0, 8.93, 22.38], [-0.0, 6.69, 22.93], [2.06, 5.24, 24.35], [2.06, 2.94, 25.01], [0.0, 0.17, 25.53], [4.11, 5.95, 25.27], [-0.0, 3.71, 25.47], [0.0, 13.03, 6.7], [4.11, 10.76, 7.37], [4.11, 16.92, 7.36], [2.05, 13.89, 7.4], [2.06, 11.66, 8.11], [0.0, 10.32, 9.63], [2.05, 16.99, 10.23], [0.0, 14.09, 10.31], [2.06, 11.16, 10.46], [4.11, 17.89, 11.09], [2.06, 16.49, 12.57], [2.06, 14.21, 13.24], [0.0, 11.29, 13.32], [0.0, 17.36, 13.39], [0.0, 15.08, 14.06], [2.06, 13.67, 15.56], [2.06, 11.39, 16.23], [2.06, 17.46, 16.31], [0.0, 14.54, 16.38], [0.0, 12.26, 17.05], [2.06, 10.85, 18.55], [4.11, 17.55, 19.22], [2.06, 14.63, 19.3], [0.0, 11.72, 19.37], [0.0, 9.43, 20.05], [-0.0, 17.02, 21.56], [-0.0, 14.75, 22.3], [2.06, 11.8, 22.51], [2.06, 17.93, 22.33], [2.06, 15.67, 23.04], [-0.0, 14.33, 24.66], [4.11, 12.09, 25.45], [2.05, 8.7, 25.83], [2.06, 15.35, 25.43], [2.05, 13.07, 26.23], [2.05, 6.94, 49.25], [4.1, 11.41, 49.16], [2.04, 9.9, 49.34], [4.1, 9.92, 47.2], [2.04, 8.41, 47.16], [4.1, 6.93, 47.16], [2.05, 6.94, 45.07], [4.1, 11.43, 45.09], [2.04, 9.91, 45.08], [4.1, 9.94, 42.98], [2.05, 8.42, 42.98], [4.1, 6.91, 42.99], [2.05, 6.94, 40.88], [4.1, 11.42, 40.88], [2.05, 9.91, 40.88], [4.1, 9.94, 38.77], [2.05, 8.42, 38.77], [4.1, 6.91, 38.77], [2.05, 6.94, 36.67], [4.1, 11.42, 36.67], [2.05, 9.91, 36.67], [4.1, 9.94, 34.56], [2.05, 8.42, 34.56], [4.1, 6.91, 34.56], [2.05, 6.95, 32.44], [4.1, 11.4, 32.48], [2.05, 9.9, 32.46], [4.1, 9.94, 30.36], [2.05, 8.45, 30.31], [4.1, 6.96, 30.37], [2.05, 6.95, 28.25], [4.11, 11.55, 28.41], [2.05, 10.14, 28.34], [2.05, 12.93, 49.25], [4.1, 17.4, 49.16], [2.04, 15.89, 49.34], [4.1, 15.91, 47.2], [2.04, 14.4, 47.16], [4.1, 12.93, 47.16], [2.05, 12.93, 45.07], [4.1, 17.42, 45.09], [2.04, 15.9, 45.08], [4.1, 15.93, 42.98], [2.05, 14.42, 42.98], [4.1, 12.9, 42.99], [2.05, 12.93, 40.88], [4.1, 17.41, 40.88], [2.05, 15.9, 40.88], [4.1, 15.93, 38.77], [2.05, 14.42, 38.77], [4.1, 12.9, 38.77], [2.05, 12.93, 36.67], [4.1, 17.41, 36.67], [2.05, 15.9, 36.67], [4.1, 15.93, 34.56], [2.05, 14.42, 34.56], [4.1, 12.9, 34.56], [2.05, 12.92, 32.48], [4.1, 17.44, 32.46], [2.05, 15.93, 32.5], [4.1, 15.95, 30.36], [2.05, 14.44, 30.47], [4.1, 12.98, 30.44], [2.05, 13.04, 28.16], [4.1, 17.41, 28.24], [2.04, 15.87, 28.41], [2.05, 0.95, 49.25], [4.1, 5.42, 49.16], [2.04, 3.91, 49.34], [4.1, 3.93, 47.2], [2.04, 2.42, 47.16], [4.1, 0.94, 47.16], [2.05, 0.95, 45.07], [4.1, 5.43, 45.09], [2.04, 3.92, 45.08], [4.1, 3.94, 42.98], [2.05, 2.43, 42.98], [4.1, 0.92, 42.99], [2.05, 0.95, 40.88], [4.1, 5.43, 40.88], [2.05, 3.92, 40.88], [4.1, 3.94, 38.77], [2.05, 2.43, 38.77], [4.1, 0.92, 38.77], [2.05, 0.95, 36.67], [4.1, 5.43, 36.67], [2.05, 3.92, 36.67], [4.1, 3.94, 34.56], [2.05, 2.43, 34.56], [4.1, 0.92, 34.56], [2.05, 0.95, 32.45], [4.1, 5.43, 32.44], [2.05, 3.9, 32.43], [4.1, 3.9, 30.32], [2.05, 2.36, 30.33], [4.1, 0.88, 30.31], [2.04, 0.99, 28.19], [4.1, 5.49, 28.37], [2.05, 3.87, 28.18]], "largest_force_eV_per_A": 0.025}, "notes_on_the_results": {"warnings": ["Alone, the slab of TiPtGe has states deep in its gap, as a face that isn't fully reconstructed does. Its bare levels, the dipole and the work may therefore be far from a real surface's, and so may the line-up where the crystals hardly bond.", "The joined cell has next to no gap in r²SCAN, so the offsets depend on how the states there are filled."]}, "run_times": ["structure search with the learned potential PET-MAD and D3 (169 atoms): 210 s on 16 vCPUs (AMD EPYC).", "r²SCAN+rVV10 potentials and edges of a bulk crystal in our DFT code, 2 runs (3 to 5 atoms): 5 to 6 s each on 16 vCPUs (AMD EPYC).", "HSE06 band edges of a bulk crystal in our DFT code, 2 runs (3 to 5 atoms): 8 to 17 s each on 16 vCPUs (AMD EPYC, Intel Xeon).", "r²SCAN+rVV10 relaxation of a slab in our DFT code, 3 runs (70 to 169 atoms): 106 to 1,554 s each on 16 vCPUs (Intel Xeon).", "r²SCAN+rVV10 single point of a slab in our DFT code (169 atoms): 276 s on 60 vCPUs (Intel Xeon).", "r²SCAN+rVV10 single point of a slab in our DFT code, 2 runs (70 to 99 atoms): 105 to 212 s each on 16 vCPUs (Intel Xeon)."]}